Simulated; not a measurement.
{"property": "local vibrational modes of a defect", "host": "Hf₀.₅Zr₀.₅O₂ in hafnia's polar orthorhombic form, with Hf and Zr in alternate (001) planes", "formula": "HfZrO4", "defect": "Al on a site of Hf paired with N on a site of O", "symbol": "Al_Hf–N_O", "charge": "+1", "space_group_of_the_host": "Pc", "series": ["Local modes of N on a site of O paired with another defect, in Hf₀.₅Zr₀.₅O₂ in hafnia's polar orthorhombic form, with Hf and Zr in alternate (001) planes", "Local modes of Al_Hf–N_O in Hf₀.₅Zr₀.₅O₂ in hafnia's polar orthorhombic form, with Hf and Zr in alternate (001) planes, by charge", "Local modes of Al_Hf–N_O(+1) across hosts"], "method": "Every value is calculated by DFT, and not measured, in the plane-wave PAW program VASP 6.6.1, and is in the meta-GGA r²SCAN unless it's under another method's name. The cell has 96 sites, on the lattice of r²SCAN in our DFT code, with one mean-value k-point, a cutoff of 500 eV and the PAW files Al, Hf_sv_GW, N_GW_new, O_GW_new and Zr_sv_GW. Its charge has a uniform background, and its forces no correction for that. Each run began with a rough one in PBEsol, from neutral atoms, whose mismatch in charge can set off a BRMIX warning there. The form and spin that it starts from were the lowest at this charge in HSE06, in a search of many sites, shapes and spins in our DFT code, on an earlier build, in which this charge is stable for some Fermi levels. That leaves out states whose carrier spreads into the host's bands. Such a search misses a lower form in about 4% of cases. r²SCAN relaxed that start, and moved each light atom (N#2 and Al#1) by ±0.02 Å along three axes. The other force constants began as the perfect supercell's in r²SCAN, with guessed springs for new bonds. Those that a local mode needs were then calculated, by further moves along it, until at least 95% of it lay along calculated moves. That analysis is by our own code. To compare methods, the screened hybrid HSE06 and the GGAs PBEsol and RPBE were each set to relax the defect in that cell, and to move it there along the highest of those modes, up to three (only the highest of a degenerate set), allowing for a small change in their shape. All keep that one lattice. Each method's own would change its values. There is no dispersion term, spin–orbit coupling, temperature or zero-point expansion of the lattice.", "lab_check": "For modes of heavier atoms, r²SCAN passed a check against 45 measured lines in semiconductors, with none in an oxide. It found no mode for one. Its harmonic values of the rest were 2.0% off on average and 9% at worst, and its changes between defects in one host were 8% off, with the right sign in 269 of the 270 that were over 3%. HSE06 was about 2% off, and PBEsol and RPBE 3 to 4% too low. Over both H and heavier atoms, 45 isotope shifts were 4.6% off. Most of the measured lines were read in abstracts, reviews and tables, and no mode in a gap of the host's bands was among them.", "known_error": "In 95 defects in oxides, nitrides and other crystals with wide gaps, a cell of about twice this size changed local modes by 0.5% on average and 2.6% at most, but for one that relaxed otherwise. A 2×2×2 k-mesh changed those of about 120 defects by 0.2% on average and 3% at most. Harder PAW files at 950 eV changed 115 defects' modes by 0.5% on average and 7% at most. Moving every atom changed three defects' by at most 0.2%. A mode near a band's edge can count as local in one cell and not in another, and one can be missed if it's weakly localised, above all in a gap, or if it lies mostly on a displaced neighbour. Under 1,000 cm⁻¹ HSE06's values, which come from its forces, are now and then rough. ", "definitions": "A local mode here lies outside the perfect crystal's phonon bands (over 1% above their top, or in a gap and 2.5% clear of them), and has at least 30% of its kinetic energy on the light atoms and their neighbours. The defect's other atoms may have modes of their own, which are given apart, and only where they were calculated and lie over 2% above the bands. The point group is that of the atoms within about 3 Å of the defect, to 0.05 Å. Modes that it makes degenerate are given as one, at their mean, since the cell's shape and its k-points can split them, and can lower the point group too. Wavenumbers are harmonic unless they're called anharmonic, and are for each element's commonest isotope. Whether a mode shows in infrared absorption or Raman scattering isn't calculated. A light atom's force constants and own wavenumbers are with every other atom held, along its three principal axes, and aren't lines of a spectrum. Its quartiles are those of the wavenumbers among which its kinetic energy along that axis is shared once all atoms move. Inside the host's bands these are rough, since they rest mostly on the perfect crystal's force constants, and are no sharp lines. A small v is a vacancy.", "structure_in_r²SCAN": {"shape": "One Al lies 0.48 Å from a 7-fold site of Hf, with 5 O at 1.81 to 2.36 Å and 1 N at 1.92 Å. One N lies between the sites, with 1 O at 1.42 Å, 1 Al at 1.92 Å and 1 Zr at 2.36 Å. A 3-fold site of O is empty, 2.47 Å from the Al and 1.08 Å from the N. Those two atoms are 1.92 Å apart.", "point_group": "C1", "atoms_Å": {"Al#1": "0.000 0.000 0.000", "N#2": "-0.047 1.530 -1.167", "O#3": "1.373 1.508 -1.180", "O#4": "-1.432 -0.727 0.833", "O#5": "1.150 -1.097 0.957", "O#6": "0.402 1.217 1.433", "O#7": "0.859 -0.994 -1.501", "Zr#8": "-0.379 2.999 -2.990"}, "largest_force_left_eV/Å": 0.009}, "electrons_in_r²SCAN": {"net_spin_μB": 1, "moments_in_the_atoms'_spheres_μB": {"N#2": 0.61, "O#3": 0.08}, "least_gap_within_one_spin_at_the_k_point_eV": 2.4, "energies_of_other_net_spins_above_it_unrelaxed_eV": {"3 μB": 4.4}}, "top_of_the_host's_phonon_bands_in_r²SCAN": "784 cm⁻¹, from the force constants of a perfect cell of 144 sites. Those lack the long-range field of the longest longitudinal optical waves, which may lie higher, or in a gap. Without that field a gap among the optical bands can also close, and a mode in it then isn't listed.", "local_modes": [{"r²SCAN_wavenumber_cm⁻¹": 929, "degeneracy": 1, "lies": "19% above the host's phonon bands", "motion": "It mainly stretches O#3–N#2.", "shares_of_its_kinetic_energy": {"O#3": 0.5, "N#2": 0.48}, "moves_for_a_longest_of_1": {"N#2": "-1.00 0.02 0.00", "O#3": "0.94 0.12 0.01"}, "changes_of_bonds_with_those_moves": {"N#2–O#3": 1.94, "N#2–Zr#8": -0.16}, "isotopes_in_r²SCAN": [{"change": "¹⁵N in place of ¹⁴N at N#2", "wavenumber_cm⁻¹": 914, "shift_cm⁻¹": -15.0}, {"change": "¹⁸O in place of ¹⁶O at O#3", "wavenumber_cm⁻¹": 903, "shift_cm⁻¹": -26.1}], "by_method_cm⁻¹": {"r²SCAN": 929, "HSE06": 1008, "PBEsol": 951, "RPBE": 913}, "methods'_range_as_%_of_their_mean": 10.0}], "light_atoms_in_r²SCAN": [{"atom": "N#2", "neighbours_Å": {"O#3": 1.421, "Al#1": 1.925, "Zr#8": 2.364}, "principal_axes": [{"axis": "-1.00 0.05 -0.01", "force_constant_eV/Å²": 24.0, "own_wavenumber_cm⁻¹": 682, "quartiles_cm⁻¹": [260, 660, 930]}, {"axis": "-0.04 -0.77 0.64", "force_constant_eV/Å²": 18.6, "own_wavenumber_cm⁻¹": 601, "quartiles_cm⁻¹": [450, 650, 690]}, {"axis": "0.02 0.64 0.77", "force_constant_eV/Å²": 7.53, "own_wavenumber_cm⁻¹": 382, "quartiles_cm⁻¹": [300, 400, 450]}]}, {"atom": "Al#1", "neighbours_Å": {"O#4": 1.809, "O#5": 1.855, "O#6": 1.923, "N#2": 1.925, "O#7": 1.995}, "principal_axes": [{"axis": "-0.09 -0.76 0.65", "force_constant_eV/Å²": 27.9, "own_wavenumber_cm⁻¹": 530, "quartiles_cm⁻¹": [350, 450, 710]}, {"axis": "-0.99 0.12 0.00", "force_constant_eV/Å²": 17.6, "own_wavenumber_cm⁻¹": 421, "quartiles_cm⁻¹": [270, 350, 520]}, {"axis": "0.08 0.64 0.76", "force_constant_eV/Å²": 9.75, "own_wavenumber_cm⁻¹": 314, "quartiles_cm⁻¹": [210, 300, 350]}]}], "bonds_by_method_Å": {"N#2–O#3": {"r²SCAN": 1.421, "HSE06": 1.397, "PBEsol": 1.404, "RPBE": 1.425}, "mean from Al#1 to O#4 and O#5": {"r²SCAN": 1.832, "HSE06": 1.831, "PBEsol": 1.848, "RPBE": 1.847}}, "host_crystal": {"primitive_cell_Å": ["0.0000 5.0511 0.0000", "-0.0077 0.0000 5.0781", "5.2654 0.0000 -0.0080"], "supercell_matrices": {"96 sites": [[0, 0, 2], [1, 2, 0], [-2, 0, 1]]}}, "run_times": ["r²SCAN relaxation, force constants and local modes, in VASP, in the small cell (96 atoms): 4,235 s on 32 vCPUs (Intel Xeon).", "HSE06 relaxation and displacements, in VASP, in the small cell (96 atoms): 7,753 s on 32 vCPUs (Intel Xeon).", "PBEsol relaxation and displacements, in VASP, in the small cell (96 atoms): 1,607 s on 16 vCPUs (Intel Xeon).", "RPBE relaxation and displacements, in VASP, in the small cell (96 atoms): 1,726 s on 16 vCPUs (AMD EPYC).", "r²SCAN single point at another spin, in VASP, in the small cell (96 atoms): 429 s on 16 vCPUs (Intel Xeon)."]}